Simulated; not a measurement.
{"formula": "FrKN4", "space_group": "I4_1/amd", "property": "Bader charges", "method": {"name": "r²SCAN, with Bader's analysis of the density", "program": "our DFT code", "known_error": "In our tests on over 100 crystals, our DFT code's and VASP's mean charges of an element differed by 0.01 e in the median, and by about 0.3 e at most, in perchlorates, where our DFT code's match a calculation with all the electrons."}, "notes": ["A Bader charge is not an oxidation state: in a salt it's usually smaller, and in an alloy it also counts how the atoms share the space.", "Our own script averages the atoms' charges, and gives any maximum of the density on a bond between two like atoms of a non-metal or metalloid to those atoms.", "Electrons between the atoms, as in an electride, count as an atom's unless the density has a maximum there.", "The values leave out spin–orbit coupling.", "The remaining notes are on the crystal's structure and ground state.", "Nearly all the compounds of Fr from which the hull is built are copies of like elements' compounds, so a missing competing phase is likelier than usual.", "r²SCAN can give a metal moments that are too large, or that the real one lacks, and can choose the wrong order."], "caution": "The crystal's structure or ground state is in some doubt; see the notes after the results.", "values": {"mean_charges_e": {"Fr": 0.79, "K": 0.84, "N": -0.41}, "mean_basin_volumes_Å3": {"Fr": 43.5, "K": 20.3, "N": 19.1}}, "structure": {"origin_choice": 2, "cell": {"a": 6.67, "c": 12.595}, "sites": [["Fr", "4a", 0, 0.75, 0.125], ["K", "4b", 0, 0.25, 0.375], ["N", "16h", 0, 0.1627, 0.6111]], "relaxed_in": "r²SCAN", "starting_structure": "a guess, made by putting other elements into another crystal's structure, with its cell estimated from like compounds, by learned potentials and a fit to DFT's volumes"}, "ground_state": {"method": "r²SCAN", "program": "our DFT code", "energy_above_hull_meV_per_atom": 7, "magnetic_order": "ferromagnetic", "kind_of_order_is_decided_in_this_method": false}, "notes_on_the_results": {"notes": ["The remaining notes are on the crystal's structure and ground state.", "The magnetic order is undecided, since a rougher run with opposed spins, which are slight within the atomic spheres, ended near or below parallel spins and wasn't followed up."]}, "run_times": {"this_property": ["Our DFT code, r²SCAN single point with Bader charges (12 atoms, 392 k-points, spin-polarised): 30 s on 16 vCPUs (Intel Xeon)."]}}